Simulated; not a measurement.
{"formula": "Fr2NaRh3F12", "space_group": "R-3m", "property": "Bader charges", "method": {"name": "r²SCAN, with Bader's analysis of the density", "program": "our DFT code", "known_error": "In our tests on over 100 crystals, our DFT code's and VASP's mean charges of an element differed by 0.01 e in the median, and by about 0.3 e at most, in perchlorates, where our DFT code's match a calculation with all the electrons."}, "notes": ["Sites are numbered by element in the order of the structure's list, and are given only where an element's atoms differ by 0.05 e or more.", "A Bader charge is not an oxidation state: in a salt it's usually smaller, and in an alloy it also counts how the atoms share the space.", "Our own script averages the atoms' charges, and gives any maximum of the density on a bond between two like atoms of a non-metal or metalloid to those atoms.", "The values leave out spin–orbit coupling.", "The remaining notes are on the crystal's structure and ground state.", "Nearly all the compounds of Fr from which the hull is built are copies of like elements' compounds, so a missing competing phase is likelier than usual.", "In our tests on compounds of Rh, Ir, Pd, Pt or Au with oxygen or a halogen, the gap in r²SCAN was typically 30 to 50% narrower than HSE06's, which may itself be too wide.", "With spin–orbit coupling a gap in r²SCAN is usually too narrow, so it needn't be nearer the real one than the gap without."], "structure": {"cell": {"a": 7.369, "c": 19.191}, "sites": [["Fr", "6c", 0, 0, 0.373], ["Na", "3a", 0, 0, 0], ["Rh", "9d", 0.5, 0, 0.5], ["F", "18h", 0.1362, 0.8638, 0.1829], ["F", "18h", 0.1464, 0.8536, 0.9347]], "relaxed_in": "r²SCAN", "starting_structure": "a guess, made by putting other elements into another crystal's structure, with its cell estimated from like compounds, by learned potentials and a fit to DFT's volumes"}, "values": {"mean_charges_e": {"Fr": 0.96, "Na": 0.91, "Rh": 1.69, "F": -0.66}, "charges_of_unlike_sites_e": {"F1": -0.62, "F2": -0.7}, "mean_basin_volumes_Å3": {"Fr": 41.7, "Na": 7.7, "Rh": 12.2, "F": 14.4}}, "ground_state": {"method": "r²SCAN", "program": "our DFT code", "energy_above_hull_meV_per_atom": 0, "magnetic_order": "none"}, "run_times": {"this_property": ["Our DFT code, r²SCAN single point with Bader charges (18 atoms, 5×5×5 k-mesh): 34 s on 4 vCPUs (Intel Xeon)."]}}